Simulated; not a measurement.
{"reaction": "Cu(dmap)2 + HCOOH → Cu(HCOO)(dmap) + Hdmap", "what": "Protolysis in the gas: the HCOO of HCOOH takes the place of dmap on Cu, and that leaves with its H.", "abbreviations": {"Hdmap": "1-dimethylamino-2-propanol, C5H13NO", "dmap": "1-dimethylamino-2-propoxide, C5H12NO", "HCOO": "formate"}, "about": "One reaction of two uncharged molecules in the gas. The first is a precursor for atomic layer or chemical vapour deposition, a fragment of one or the product of its earlier exchanges, and the other a co-reactant, etchant, by-product or radical that it may meet. Such reactions run where doses overlap, and are only analogues of those on a surface. The reaction was listed by rule, so the same pair may react faster in another way, and its molecules may never have been made. Each is taken as a monomer, though some, such as BH3 and many of Al's, dimerise. Formulas show which atoms are joined, and no multiple bonds.", "method": {"program": "PySCF 2.15.1, in Gaussian basis sets with density fitting. Elements beyond Kr have scalar-relativistic core potentials, and lighter ones no relativity.", "search": "The learned potential OrbMol-v2 searched each molecule's shapes, conformers and spins. It sought the path from random guesses with the bonds half made, and by drawing the free molecules together, and followed each saddle down on both sides. Isomers of one complex are taken to interconvert freely.", "structures": "The lowest few forms of each molecule and the lowest path's saddles were relaxed in ωB97X-D3(BJ), in def2-TZVP with def2-SVP on C and H. So were that path's intermediates, and the reactants' complex and the deepest one where the potential binds them by over 34 kJ/mol, in one whole spin. That functional also gave the harmonic vibrations (by finite differences), the dipoles, the Mayer bond orders and the Hirshfeld charges, whose free atoms are spherical, spin-restricted Hartree–Fock ones.", "energies": "Single points on those structures in def2-TZVPD, with no counterpoise correction. ωB97M-V is the main method, and each molecule has the spin that is lowest in it. Open shells are unrestricted, and so is a singlet saddle, pair's complex or molecule with a partly filled d shell, where ωB97X-D3(BJ) finds that lower. Those states were tested for stability only in that functional, from which the others start. The d⁰ molecules of Cr, Ru and Os were tested too, unless a doubt says otherwise, but are taken as open shells only where all four functionals prefer that by 8 kJ/mol or more, since exact exchange favours it. Other singlet molecules are restricted and untested. r²SCAN has no exact exchange, and usually puts barriers too low. Spin–orbit coupling is left out, but for the levels of free O, OH and halogen atoms, which are from separate first-order PBE0 runs in our DFT code.", "thermal_terms": "Ideal gases at 1 bar, of rigid rotors with unscaled harmonic vibrations, each in one conformer. The entropy of modes under about 100 cm⁻¹ is damped by Grimme's formula. All the methods share these terms.", "rates": "Transition-state theory from the free reactants over each saddle, with Eckart's tunnelling. That is in series with their meeting, as hard spheres 5 Å across, and with the products' parting, by detailed balance with such a meeting (or for a single product, with its falling apart at kT/h). They're forward rates, in the limit of high pressure, with any complex in a steady state. An error of 10 kJ/mol changes one eightfold at 300 °C. The shared entropies' error can be tenfold too, and isn't in the spread."}, "known_errors": ["Against measurements on small molecules, ωB97M-V missed three of our five marks. Its reaction enthalpies are off by 7 kJ/mol on average (8%) in 27 cases with no transition metal, which passed, and by 20 (24%) in 14 with one, which missed. Its 16 rates of abstraction are off threefold on average, which passed. Its 12 other rates are off twentyfold, and their changes between like cases by 106%, which missed. The worst are its only two of transition metals: Ti(NMe2)4 with NH3 is ten million times too slow, for no known reason, and Fe(CO)4 with H2, which changes spin, 20,000 times too fast. Its 20 activation energies are off by 7 kJ/mol (42%), which missed. In that order CCSD(T), which lacks that Ti case, is off by 6%, 16%, elevenfold, eightfold and 21%. Four more cases have no calculated rate. Nearly all the rates are of silanes and germanes, and none is of Mo, W, Ru, Rh or Ir, nor of an exchange between centres, a silylation, an addition to an oxo or a transfer of O.", "In 47 random cases with a rate, most of them small, a separate search from other random starts gave one over ten times higher in 1 (2%), by 300,000 times, and over ten times lower in 2.", "DFT refines only the potential's lowest saddle for a stage, unless that fails. "], "molecules": {"Cu(dmap)2": {"spin": "doublet", "reacting_bonds": ["Cu–O 1.88 Å, order 0.75; summed over that group's 2 donor atoms, 1.17"], "charges_e": ["Cu +0.57"], "dipole_D": 0.18, "symmetry_number": 2}, "HCOOH": {"spin": "singlet", "reacting_bonds": ["H–O 0.97 Å, order 0.95"], "dipole_D": 1.52, "symmetry_number": 1}, "Cu(HCOO)(dmap)": {"spin": "doublet", "reacting_bonds": ["Cu–O 2.01 Å, order 0.51; summed over that group's 2 donor atoms, 0.99"], "charges_e": ["Cu +0.62"], "dipole_D": 5.61, "symmetry_number": 1}, "Hdmap": {"spin": "singlet", "reacting_bonds": ["H–O 0.97 Å, order 0.96"], "dipole_D": 2.67, "symmetry_number": 1}}, "reaction_enthalpy_at_298_K_kJ_mol": {"ωB97M-V": 11.2, "PW6B95-D3(BJ)": 6.2, "PBE0-D3(BJ)": 8.0, "r²SCAN-D4": 10.6, "range": "5.0 kJ/mol, 56% of their mean size", "signs": "agree"}, "of_which_zero_point_kJ_mol": -0.8, "reaction_entropy_at_298_K_J_mol_K": 42.0, "ωB97M-V_reaction_free_energy_at_1_bar_kJ_mol": {"100 °C": -4.4, "200 °C": -8.5, "300 °C": -12.6, "400 °C": -16.7}, "paths": [{"whole_spin": "doublet", "tries": 80, "path": "The lowest found. A lower one may exist.", "stages": [{"no_barrier": "On the potential the free reactants can fall together into the products' complex with no barrier. ωB97X-D3(BJ) single points at 24 places on that approach, from +5 to -113 kJ/mol over those molecules in their lowest spins, show none over 4 kJ/mol, though one between two of them wouldn't show, and that functional and basis tend to bind more than ωB97M-V does."}], "lowest_complexes_found": [{"what": "the products' complex", "enthalpy_over_the_free_reactants_at_298_K_kJ_mol": {"ωB97M-V": -109.7, "PW6B95-D3(BJ)": -105.8, "PBE0-D3(BJ)": -105.0, "r²SCAN-D4": -105.1, "range": "4.7 kJ/mol, 4% of their mean size", "signs": "agree"}, "entropy_at_298_K_J_mol_K": -180.9, "parting": ["Cu–N 2.10 Å, order 0.41; summed over that group's 2 donor atoms, 0.57", "H–O 1.66 Å, order 0.16"], "forming": ["Cu–O 1.98 Å, order 0.51; summed over that group's 2 donor atoms, 0.55", "H–O 0.99 Å, order 0.86"], "charge_on_the_first_reactants_atoms_e": 0.32, "spin_on_them": 0.95}, {"what": "the reactants' complex", "enthalpy_over_the_free_reactants_at_298_K_kJ_mol": {"ωB97M-V": -68.8, "PW6B95-D3(BJ)": -64.7, "PBE0-D3(BJ)": -73.3, "r²SCAN-D4": -73.1, "range": "8.6 kJ/mol, 12% of their mean size", "signs": "agree"}, "entropy_at_298_K_J_mol_K": -159.5, "parting": ["Cu–O 1.91 Å, order 0.59; summed over that group's 2 donor atoms, 1.01", "H–O 1.06 Å, order 0.77"], "forming": ["Cu–O 3.90 Å, order 0.00", "H–O 1.45 Å, order 0.22"], "charge_on_the_first_reactants_atoms_e": 0.19, "spin_on_them": 1.0}]}], "rates": {"no_saddle": "The methods enter only by the reaction's free energy, so their agreement says nothing of the rate's error.", "°C": [100, 200, 300, 400], "log10_rate_constant_cm3_per_molecule_and_s": {"ωB97M-V": [-9.6, -9.5, -9.4, -9.4], "PW6B95-D3(BJ)": [-9.5, -9.4, -9.4, -9.3], "PBE0-D3(BJ)": [-9.5, -9.4, -9.4, -9.3], "r²SCAN-D4": [-9.6, -9.5, -9.4, -9.4], "range": [0.1, 0.1, 0.0, 0.1]}, "ωB97M-V_log10_chance_per_collision": [-0.1, -0.1, 0.0, 0.0], "ωB97M-V_limited_at_300_°C_by": "the reactants' meeting, so this is only a ceiling, and the need to line up can make the real rate far lower"}, "run_times": ["search over shapes, conformers and spins, with the learned potential OrbMol-v2 (39 atoms): 197 s on 16 vCPUs (AMD EPYC).", "ωB97X-D3(BJ) relaxations and vibrations, and single points in four functionals, in PySCF (39 atoms): 6,426 s on 32 vCPUs (AMD EPYC).", "search over shapes, conformers and spins, with the learned potential OrbMol-v2, 3 runs (5 to 24 atoms): 21 to 144 s each on 4 vCPUs (AMD EPYC).", "ωB97X-D3(BJ) relaxations and vibrations, and single points in four functionals, in PySCF (5 atoms): 63 s on 4 vCPUs (AMD EPYC).", "ωB97X-D3(BJ) relaxations and vibrations, and single points in four functionals, in PySCF (24 atoms): 3,433 s on 16 vCPUs (AMD EPYC).", "ωB97X-D3(BJ) relaxations and vibrations, and single points in four functionals, in PySCF (20 atoms): 757 s on 8 vCPUs (AMD EPYC).", "search for a reaction's path, with the learned potential OrbMol-v2 (44 atoms): 2,939 s on 16 vCPUs (AMD EPYC).", "ωB97X-D3(BJ) single points along a path, in PySCF (44 atoms): 5,160 s on 32 vCPUs (Intel Xeon).", "ωB97X-D3(BJ) relaxation of a complex, its vibrations, and single points in four functionals, in PySCF, 2 runs (44 atoms): 14,458 to 20,523 s each on 32 vCPUs (AMD EPYC)."]}